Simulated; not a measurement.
{"series": "added HX (5.5 per nm²), on a rearranged form of amorphous SiO₂ with free OH", "what_changes": "the halogen X", "about": "These values are gathered from the members' own records, and the series may have further members that aren't given here. A pair of members is compared in the methods that have both. The methods disagree on it if two put it in opposite orders, each by more than any stated margin, and it's otherwise too close to tell if one is within that margin. Signs are counted likewise. A percentage is null where the mean size is within the margin. Agreement between methods doesn't show that they're right.", "quantities": [{"quantity": "the mean energy of HX(g) → HX(surface, split or whole), in eV", "methods_and_checks": ["r²SCAN+rVV10, on the lowest structures that a search on learned potentials and DFT's relaxations found. A mean or a change counts from the starting surface. RPBE, rev-vdW-DF2 and HSE06 are single points on the r²SCAN+rVV10 structures and lattice, and of those only rev-vdW-DF2 has dispersion. The cell keeps the untreated lattice, so a modified layer can be strained. Energies have no zero-point, thermal or spin–orbit terms, and none is a barrier. These values haven't been checked against measurements. The starting surface is a rearranged form, which a search with nothing added found below the surface as it was first made."], "members": [{"member": "F", "note": "Back bonds broken in the cell: 10. Added atoms that lie beneath a neighbour, other than H on N, O or a halogen: 1. Atoms other than H, N, O, S and halogens that lie over 1.2 Å from the starting places that they best match: 7 Si (up to 2.9 Å; 2 lifted by over 1.5 Å, and at most 2.4). Still whole: 1 of the 8 HF. New bonds among the surface's own atoms: 4 Si–O. These changes count from the rearranged start. Of the back bonds of the surface as it was first made it breaks fewer (9), so some may only undo that rearrangement. Formed, and still on the surface: 2 H₂O.", "r²SCAN+rVV10": -1.3, "RPBE": -0.99, "rev-vdW-DF2": -1.19, "HSE06": -1.16}, {"member": "Cl", "note": "Back bonds broken in the cell: 8. Added atoms that lie beneath a neighbour, other than H on N, O or a halogen: 0. Atoms other than H, N, O, S and halogens that lie over 1.2 Å from the starting places that they best match: 7 Si (up to 2.9 Å). Still whole: 3 of the 8 HCl. New bonds among the surface's own atoms: 5 Si–O. These changes count from the rearranged start. Of the back bonds of the surface as it was first made it breaks fewer (6), so some may only undo that rearrangement. Formed, and still on the surface: 1 H₃O⁺.", "r²SCAN+rVV10": -0.82, "RPBE": -0.5, "rev-vdW-DF2": -0.77, "HSE06": -0.67}], "agreement": {"margin": 0.03, "all methods": {"on_each_member's_sign": {"agree": 2, "disagree": 0}, "on_each_pair's_order": {"agree": 1, "disagree": 0}}, "RPBE against r²SCAN+rVV10": {"on_each_member's_sign": {"agree": 2, "disagree": 0}, "on_each_pair's_order": {"agree": 1, "disagree": 0}, "mean_difference": 0.315, "mean_absolute_difference_as_percent_of_the_mean_size": 29.7, "mean_absolute_difference_in_changes_between_members_as_percent_of_their_mean_size": 2.1}, "rev-vdW-DF2 against r²SCAN+rVV10": {"on_each_member's_sign": {"agree": 2, "disagree": 0}, "on_each_pair's_order": {"agree": 1, "disagree": 0}, "mean_difference": 0.08, "mean_absolute_difference_as_percent_of_the_mean_size": 7.5, "mean_absolute_difference_in_changes_between_members_as_percent_of_their_mean_size": 12.5}, "HSE06 against r²SCAN+rVV10": {"on_each_member's_sign": {"agree": 2, "disagree": 0}, "on_each_pair's_order": {"agree": 1, "disagree": 0}, "mean_difference": 0.145, "mean_absolute_difference_as_percent_of_the_mean_size": 13.7, "mean_absolute_difference_in_changes_between_members_as_percent_of_their_mean_size": 2.1}}}, {"quantity": "the rise of the vacuum level over the slab's inside, in eV", "methods_and_checks": ["r²SCAN+rVV10, on the lowest structures that a search on learned potentials and DFT's relaxations found. A mean or a change counts from the starting surface. RPBE, rev-vdW-DF2 and HSE06 are single points on the r²SCAN+rVV10 structures and lattice, and of those only rev-vdW-DF2 has dispersion. The cell keeps the untreated lattice, so a modified layer can be strained. Energies have no zero-point, thermal or spin–orbit terms, and none is a barrier. These values haven't been checked against measurements. The starting surface is a rearranged form, which a search with nothing added found below the surface as it was first made. A rebuilt layer's shift of levels depends on the structure that its search ended in, which all the methods share. In 76 such layers a second search moved it by a mean 22% (0.24 eV) in r²SCAN+rVV10, and by up to 2 eV, with a change of sign. It moved 78 plain overlayers' shifts by a mean 4%, and seven of those by 0.05 to 0.5 eV."], "members": [{"member": "F", "r²SCAN+rVV10": 0.56, "RPBE": 0.55, "rev-vdW-DF2": 0.55, "HSE06": 0.58}, {"member": "Cl", "r²SCAN+rVV10": 0.77, "RPBE": 0.79, "rev-vdW-DF2": 0.73, "HSE06": 0.78}], "agreement": {"margin": 0.03, "all methods": {"on_each_member's_sign": {"agree": 2, "disagree": 0}, "on_each_pair's_order": {"agree": 1, "disagree": 0}}, "RPBE against r²SCAN+rVV10": {"on_each_member's_sign": {"agree": 2, "disagree": 0}, "on_each_pair's_order": {"agree": 1, "disagree": 0}, "mean_difference": 0.005, "mean_absolute_difference_as_percent_of_the_mean_size": 2.3, "mean_absolute_difference_in_changes_between_members_as_percent_of_their_mean_size": 14.3}, "rev-vdW-DF2 against r²SCAN+rVV10": {"on_each_member's_sign": {"agree": 2, "disagree": 0}, "on_each_pair's_order": {"agree": 1, "disagree": 0}, "mean_difference": -0.025, "mean_absolute_difference_as_percent_of_the_mean_size": 3.8, "mean_absolute_difference_in_changes_between_members_as_percent_of_their_mean_size": 14.3}, "HSE06 against r²SCAN+rVV10": {"on_each_member's_sign": {"agree": 2, "disagree": 0}, "on_each_pair's_order": {"agree": 1, "disagree": 0}, "mean_difference": 0.015, "mean_absolute_difference_as_percent_of_the_mean_size": 2.3, "mean_absolute_difference_in_changes_between_members_as_percent_of_their_mean_size": 4.8}}}, {"quantity": "the energy to take off H₂O(g), in eV", "methods_and_checks": ["r²SCAN+rVV10. Each value is one local removal from the lowest structure that a search found, with ligands from within 5 Å. What stays behind was only relaxed, so a value is an upper bound, and can jump by several eV between members with the atom that was within reach and how well its hole heals. All the methods share those structures, so their agreement doesn't make such a jump a trend in etching. None has been checked against a measurement. RPBE, rev-vdW-DF2 and HSE06 are single points on the r²SCAN+rVV10 structures and lattice, and of those only rev-vdW-DF2 has dispersion. The cell keeps the untreated lattice, so a modified layer can be strained. Energies have no zero-point, thermal or spin–orbit terms, and none is a barrier."], "members": [{"member": "F", "note": "Bonds cut: 1 Si–O and 1 F–H. It had 1 of its 2 ligands, and took 1 from other atoms.", "r²SCAN+rVV10": 0.54, "RPBE": 0.09, "rev-vdW-DF2": 0.52, "HSE06": 0.39}, {"member": "Cl", "note": "Bonds cut: 1 Si–O and 1 Cl–H. It had 1 of its 2 ligands, and took 1 from other atoms.", "r²SCAN+rVV10": 1.01, "RPBE": 0.92, "rev-vdW-DF2": 1.0, "HSE06": 1.02}], "agreement": {"margin": 0.03, "all methods": {"on_each_member's_sign": {"agree": 2, "disagree": 0}, "on_each_pair's_order": {"agree": 1, "disagree": 0}}, "RPBE against r²SCAN+rVV10": {"on_each_member's_sign": {"agree": 2, "disagree": 0}, "on_each_pair's_order": {"agree": 1, "disagree": 0}, "mean_difference": -0.27, "mean_absolute_difference_as_percent_of_the_mean_size": 34.8, "mean_absolute_difference_in_changes_between_members_as_percent_of_their_mean_size": 76.6}, "rev-vdW-DF2 against r²SCAN+rVV10": {"on_each_member's_sign": {"agree": 2, "disagree": 0}, "on_each_pair's_order": {"agree": 1, "disagree": 0}, "mean_difference": -0.015, "mean_absolute_difference_as_percent_of_the_mean_size": 1.9, "mean_absolute_difference_in_changes_between_members_as_percent_of_their_mean_size": 2.1}, "HSE06 against r²SCAN+rVV10": {"on_each_member's_sign": {"agree": 2, "disagree": 0}, "on_each_pair's_order": {"agree": 1, "disagree": 0}, "mean_difference": -0.07, "mean_absolute_difference_as_percent_of_the_mean_size": 10.3, "mean_absolute_difference_in_changes_between_members_as_percent_of_their_mean_size": 34.0}}}]}